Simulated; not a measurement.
{"property": "binding of a point defect to a dislocation", "host": "Zr", "host_structure": "hcp", "dislocation": "prismatic ⟨a⟩ edge dislocation", "burgers_vector": "1/3⟨11-20⟩, 3.18 Å long", "line": "[0001]", "glide_plane": "{1-100}", "defect": "Mo in place of Zr", "series": ["Substitutes for Zr, and its vacancy, at the prismatic ⟨a⟩ edge dislocation in Zr, by defect", "Mo in place of Zr at the dislocations of Zr, by dislocation", "Substitutional Mo at the prismatic ⟨a⟩ edge dislocation in hcp elements, by host"], "definition": "The defect's energy in the perfect crystal less that at its best place found at the core, each over the same cell without it, so that a positive value means attraction. The defect is defined by the atoms added and removed, and may take any shape.", "cell": "A periodic cell of 648 atoms, 10.2 Å long along the line, has two straight dislocations of opposite sign. Each lies 25 Å from the nearest other, and the cell was strained to cancel its mean normal stresses across the line, which leaves shear stresses of up to 0.1 GPa. Like dislocations repeat every 43 Å on a glide plane, which makes a split or spread core narrower than a lone one. One dislocation takes the defect.", "method": "Plane-wave PAW DFT in our DFT code, at 0 K, with no vibrations or spin–orbit coupling. Every run has a cutoff of 330 eV (the middle of its fade, and below the program's default for many elements) and Gaussian smearing of 0.25 eV. PBEsol relaxed the structures, at its own lattice. The values in r²SCAN and RPBE are single points on those, scaled to each one's own volume. Each supercell's energy follows our DFT code's search for lower electronic states, magnetic ones included. The reference is a perfect supercell of 256 atoms with the same length along the line. Forces are under 0.02 eV/Å, with the atoms over 13 Å across the line from the defect held, on a 1×1×2 k-mesh that is shifted by a quarter step. Half-shifted meshes of 2×2×6 and 3×3×6 in the two cells, run from the same moments with no new search, change PBEsol's binding by +0.00 eV, which is added to each method's value. They also decide between places within 0.08 eV.", "search": "At the core the learned potential PET-MAD made 47 relaxations, from unlike sites and from random leaps. DFT relaxed 4 structures: the lowest of those and some sites picked for their strain or bonding. The perfect crystal was searched likewise, with 2 in DFT.", "known_errors": "This kind of calculation narrowly missed its check against measurements. r²SCAN gave 9 of 13 bindings within a factor of 1.5 (median error 18%), while H in Al, N in Fe, O in Ta and Ag in Al were 36 to 70% too weak. Differences between like cases had 13 of 16 signs right, but a median error of 53%, where 50% was allowed. That covers only the hosts Al, Fe, Ni, Cu, Ag, Ta and W. In a test with embedded-atom potentials, this cell bound a vacancy 27% more strongly in Mg and 57% more strongly in Zr than a cell over twice as wide. In 5 DFT repeats, a line at least half as long again changed the binding by 0.015 eV (3%) on average. In 11 random cases, a search twice as wide and from another seed changed none by over 0.03 eV (3%). On nine bindings in Al, Cu, Mo and W, eight of them in smaller cells, r²SCAN in VASP differed by 0.012 eV (2%) on average, and by at most 0.035 eV (9%). On 27 in Al, Nb and Ta it differed by 0.029 eV (4%) on average, and most for Fe, whose moments differed too: by 0.12 eV (14%) in Ta, and by 0.23 eV in Nb, where our DFT code found no binding. In 58 tests of r²SCAN, PBEsol and RPBE on small cells, these settings gave forces within 0.5% of those at 600 eV with the default cores.", "binding_energy_eV": {"PBEsol": 1.01, "r²SCAN": 1.23, "RPBE": 1.1}, "agreement": "All find attraction. They span 0.22 eV, or 20% of their mean size.", "by_place": {"about": "PBEsol's binding at each unlike place that it relaxed, on the relaxations' mesh, plus the finer meshes' change of the best place's binding. So the other rows can be 0.1 eV off.", "columns": ["x from the core's middle (Å)", "y", "the clean site's volume (% over the crystal's)", "nearest atoms", "binding (eV)"], "rows": [[0.6, -1.5, -4.2, "8 Zr at 2.62–2.97 Å", 1.01], [-1.6, -1.5, -4.0, "8 Zr at 2.62–2.96 Å", 1.0], [19.3, 2.6, 0.0, "12 Zr at 2.84–3.37 Å", 0.08, "between the dislocations"], [1.3, 1.5, 9.0, "9 Zr at 2.68–3.34 Å", -0.09]]}, "structures_in_PBEsol": {"about": "Of the main states. Atoms are given in Å from the guest, with z along the line, and at the core y normal to {1-100}. The crystal's nearest neighbours are 3.17 Å apart. A Löwdin charge depends on its basis, and suits only a comparison of the two places.", "clean_core": {"atoms_unlike_the_crystal's_by_common_neighbour_analysis_in_5.12_ang_of_line": {"other": 16}}, "at_the_core": {"ang_from_the_core's_middle": 1.6, "side": "the extra half-plane's (compressed)", "clean_site's_Voronoi_volume_percent_over_the_crystal's": -4.2, "nearest_atoms": "8 Zr at 2.62–2.97 Å", "ang_off_its_site": 0.38, "host_atoms_that_moved_over_0.3_bonds": 0, "Lowdin_charge_e": -0.04, "moment_added_to_the_cell_muB": 0.0, "atoms": ["Mo 0.00 0.00 0.00", "Zr -2.62 0.02 0.00", "Zr 2.76 0.06 0.00", "Zr 0.53 2.82 0.00", "Zr 0.50 -1.48 2.42", "Zr 0.50 -1.48 -2.42", "Zr -1.10 -2.72 0.00", "Zr -1.09 1.28 -2.44", "Zr -1.09 1.29 2.45", "Zr 1.95 -2.85 0.00", "Zr 1.83 1.31 2.74", "Zr 1.84 1.31 -2.74", "Zr -2.54 -1.55 -2.56", "Zr -2.54 -1.55 2.56", "Zr -2.80 3.02 0.00", "Zr 3.44 -1.65 2.54", "Zr 3.44 -1.65 -2.54"]}, "in_the_perfect_crystal": {"nearest_atoms": "12 Zr at 2.86–3.36 Å", "ang_off_its_site": 0.36, "host_atoms_that_moved_over_0.3_bonds": 0, "Lowdin_charge_e": 0.08, "moment_added_to_the_cell_muB": 0.0, "atoms": ["Mo 0.00 0.00 0.00", "Zr 1.58 -2.38 0.00", "Zr -1.59 -2.37 0.00", "Zr 1.55 -0.47 2.49", "Zr 1.55 -0.47 -2.49", "Zr -1.57 -0.47 2.49", "Zr -1.58 -0.46 -2.49", "Zr 3.21 0.35 0.00", "Zr 1.53 2.85 0.00", "Zr -1.54 2.85 0.00", "Zr -3.23 0.36 0.00", "Zr -0.01 2.17 2.56", "Zr -0.01 2.17 -2.57", "Zr -0.01 -3.25 2.55", "Zr -0.01 -3.25 -2.56", "Zr 3.21 2.23 -2.58", "Zr 3.21 2.23 2.58", "Zr -3.23 2.23 2.58", "Zr -3.23 2.23 -2.58"]}}, "run_times": ["PBEsol relaxation of the host alone in the dipole's cell, with a search for lower electronic states, in our DFT code (648 atoms): 279 s on one H100.", "a search of a defect's sites and shapes, with the learned potential PET-MAD, 2 runs (256 to 648 atoms): 92 to 191 s each on 16 vCPUs (AMD EPYC).", "PBEsol relaxation of the defect in the dipole's cell, with a search for lower electronic states, in our DFT code, 4 runs (648 atoms): 223 to 249 s each on one H100.", "PBEsol single point of the host alone in the dipole's cell, on a finer mesh, in our DFT code (648 atoms): 116 s on one H100.", "PBEsol single point of the defect in the dipole's cell, on a finer mesh, in our DFT code, 2 runs (648 atoms): 141 to 151 s each on one H100.", "r²SCAN single point of the defect in the dipole's cell, with a search for lower electronic states, in our DFT code (648 atoms): 463 s on one H100.", "r²SCAN single point of the host alone in the dipole's cell, with a search for lower electronic states, in our DFT code (648 atoms): 447 s on one H100.", "RPBE single point of the defect in the dipole's cell, with a search for lower electronic states, in our DFT code (648 atoms): 204 s on one H100.", "RPBE single point of the host alone in the dipole's cell, with a search for lower electronic states, in our DFT code (648 atoms): 210 s on one H100.", "PBEsol relaxation of the host alone in the perfect supercell, with a search for lower electronic states, in our DFT code (256 atoms): 39 s on one H100.", "PBEsol relaxation of the defect in the perfect supercell, with a search for lower electronic states, in our DFT code, 2 runs (256 atoms): 46 to 47 s each on one H100.", "PBEsol single point of the host alone in the perfect supercell, on a finer mesh, in our DFT code (256 atoms): 26 s on one H100.", "PBEsol single point of the defect in the perfect supercell, on a finer mesh, in our DFT code, 2 runs (256 atoms): 33 s each on one H100.", "r²SCAN single point of the defect in the perfect supercell, with a search for lower electronic states, in our DFT code (256 atoms): 81 s on one H100.", "r²SCAN single point of the host alone in the perfect supercell, with a search for lower electronic states, in our DFT code (256 atoms): 64 s on one H100.", "RPBE single point of the defect in the perfect supercell, with a search for lower electronic states, in our DFT code (256 atoms): 42 s on one H100.", "RPBE single point of the host alone in the perfect supercell, with a search for lower electronic states, in our DFT code (256 atoms): 40 s on one H100."]}